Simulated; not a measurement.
{"formula": "CdGaSbSe", "space_group": "R3m", "property": "band gap", "method": {"name": "HSE06, without phonons or spin–orbit coupling, but for the values that name the coupling", "program": "dft"}, "notes": ["The change that spin–orbit coupling makes to the gap is from HSE06 made self-consistent with it.", "In our tests on 16 gaps under 4 eV, HSE06 with the coupling was 0.2 eV narrower than measured on average, and it can be 1 eV narrower in an ionic crystal."], "values": {"band_gap_eV": 0.97, "gap_type": "direct", "valence_top_at": "Γ", "conduction_bottom_at": "Γ", "least_direct_gap_eV": 0.97, "band_gap_with_spin_orbit_eV": 0.74, "least_direct_gap_with_spin_orbit_eV": 0.74}, "structure": {"cell": {"a": 4.305, "c": 21.24}, "sites": [["Cd", "3a", 0, 0, 0], ["Ga", "3a", 0, 0, 0.4956], ["Sb", "3a", 0, 0, 0.8692], ["Se", "3a", 0, 0, 0.3799]], "relaxed_in": "r²SCAN+rVV10", "starting_structure": "a guess, made by putting other elements into a structure that a learned potential had relaxed, and scaling its cell"}, "ground_state": {"method": "r²SCAN+rVV10", "program": "dft", "energy_above_hull_meV_per_atom": 13, "band_gap_eV": 0.61, "band_gap_with_spin_orbit_eV": 0.4, "magnetic_order": "none"}, "notes_on_the_results": {"on_the_method": {"known_error": "In our tests on 27 semiconductors to which it gave under 1 eV, HSE06 missed the measured gap by 0.2 eV on average."}}, "run_times": {"this_property": ["HSE06 single point with band energies (4 atoms, 196 k-points, bands at 3 k-points): 49 s on 16 vCPUs (AMD EPYC).", "HSE06 single point (4 atoms, 32 k-points): 7 s on 16 vCPUs (Intel Xeon).", "HSE06+SOC single point (4 atoms, 32 k-points): 24 s on 16 vCPUs (AMD EPYC).", "Together these used 21 vCPU-minutes."]}}